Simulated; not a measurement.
{"material": "amorphous Sb₁₀Si₆S₈₄", "family": "chalcogenide glasses", "design": {"Ge": 0, "As": 0, "Sb": 10, "Si": 6, "Ga": 0, "chalcogens": {"S": 100}}, "nominal_atomic_percent": {"Sb": 10, "Si": 6, "S": 84.0}, "method": "One small cell of this glass. Two learned potentials were used, both NEPs fitted to r²SCAN-D3. The second is the first, fitted further with 1,739 structures of Sb with S, Se or Te. The second quenched this cell from the melt, at the density of its own larger glasses. The first's quench, which is also among the runs, only gave the glass's own record its density. r²SCAN-D3 in the DFT code relaxed the atoms without spin, with the volume held, and HSE06 was run on the result. A gap lies between a cell's highest filled and lowest empty levels at Γ. The gap without tail states leaves about four orbitals per hundred atoms out of each band. The formation energy is from the elements' crystals, with no correction. The quench is many orders of magnitude faster than any real melt's, and the glass has no hydrogen or pores, so a deposited film may be denser or lighter. This composition may crystallise or unmix when it is really melted. The potentials' structures are approximate, which can leave the gaps a little too narrow, and the second's haven't been compared with measurements. No glass with Sb and without Ge was compared with measurements.", "check_against_measurements": "None of these values has been checked against measurements.", "atoms_in_the_cell": {"S": 68, "Sb": 8, "Si": 5}, "shows_crystalline_order": false, "formation_energy_ev_per_atom": -0.11, "r2scan_gap_ev": null, "r2scan_gap_without_tail_states_ev": 2.125, "hse06_gap_ev": null, "hse06_gap_without_tail_states_ev": 2.802, "relaxation": {"converged": true, "largest_force_left_ev_per_angstrom": 0.046}, "structure_from_the_learned_potential": {"cubic_cell_side_angstrom": 13.198, "positions_angstrom": {"S": [[12.969, 1.72, 3.283], [6.592, 1.97, 2.487], [10.616, 3.262, 0.368], [5.175, 11.373, 3.17], [6.786, 0.485, 8.599], [7.172, 3.757, 1.787], [5.53, 9.932, 7.007], [5.122, 8.541, 11.514], [1.428, 8.46, 1.799], [8.356, 10.159, 3.035], [7.822, 3.779, 11.001], [4.775, 4.824, 7.373], [4.083, 0.995, 10.376], [2.978, 13.058, 1.349], [1.652, 2.033, 4.065], [0.845, 0.453, 8.764], [4.564, 5.327, 4.167], [4.05, 9.784, 4.065], [2.399, 3.821, 11.091], [11.524, 9.937, 1.502], [6.466, 0.061, 6.571], [1.209, 5.491, 10.897], [12.919, 13.003, 2.596], [9.001, 7.356, 1.071], [2.415, 11.354, 11.329], [5.396, 1.873, 9.068], [12.587, 4.277, 7.302], [11.17, 2.606, 10.118], [2.226, 7.81, 13.174], [6.821, 5.199, 12.105], [12.295, 7.822, 6.673], [1.266, 4.648, 1.155], [12.058, 7.089, 3.376], [10.047, 3.176, 5.231], [8.628, 8.392, 9.329], [2.785, 5.258, 7.594], [8.615, 7.314, 4.693], [9.064, 11.614, 9.636], [10.997, 12.212, 9.9], [12.169, 6.963, 13.0], [9.602, 5.646, 7.752], [7.686, 0.547, 1.49], [5.338, 8.806, 5.281], [8.211, 0.494, 5.704], [8.749, 10.363, 12.825], [12.233, 9.67, 7.533], [11.803, 0.066, 6.123], [5.751, 10.563, 11.667], [4.191, 9.141, 8.35], [3.435, 1.714, 0.573], [9.938, 2.256, 8.497], [9.625, 0.402, 2.138], [1.56, 11.799, 5.697], [5.336, 7.94, 9.59], [9.371, 9.185, 4.562], [7.884, 0.865, 12.71], [2.436, 6.721, 6.18], [0.441, 9.766, 9.018], [4.917, 3.876, 5.564], [8.133, 2.626, 5.597], [3.949, 12.951, 3.185], [5.735, 4.205, 0.262], [6.748, 10.641, 0.201], [2.55, 5.745, 4.395], [0.605, 12.101, 11.865], [1.54, 2.126, 6.096], [8.936, 10.125, 8.254], [10.241, 7.98, 10.434]], "Sb": [[12.227, 10.337, 11.005], [12.554, 11.515, 4.613], [2.912, 12.382, 9.099], [10.365, 0.877, 13.022], [11.856, 6.293, 8.579], [9.891, 6.028, 2.963], [1.255, 2.652, 12.912], [10.158, 4.468, 11.485]], "Si": [[9.472, 9.386, 1.389], [0.642, 0.249, 6.66], [12.546, 8.071, 1.578], [0.93, 6.151, 12.897], [10.543, 3.843, 7.195]]}}, "structure_relaxed_by_dft": {"cubic_cell_side_angstrom": 13.198, "positions_angstrom": {"S": [[12.923, 1.708, 3.099], [6.548, 2.098, 2.432], [10.603, 3.484, 0.404], [5.358, 11.496, 3.145], [6.791, 1.319, 8.403], [6.924, 3.819, 1.559], [4.969, 10.298, 7.229], [4.869, 8.651, 11.337], [1.396, 8.057, 2.079], [8.522, 10.049, 3.184], [7.751, 3.495, 10.719], [5.459, 4.763, 6.679], [4.213, 0.742, 10.32], [2.788, 12.671, 1.48], [1.594, 1.841, 3.892], [0.839, 0.64, 8.776], [4.151, 4.825, 3.695], [4.75, 9.659, 3.933], [2.51, 3.438, 11.202], [11.576, 9.617, 1.548], [6.495, 0.657, 6.397], [1.31, 5.131, 11.042], [12.572, 12.907, 2.653], [9.002, 7.175, 1.073], [2.216, 11.371, 11.266], [4.981, 2.067, 8.932], [12.846, 4.711, 7.415], [11.27, 2.692, 10.412], [2.319, 7.653, 0.25], [6.536, 4.876, 11.66], [12.183, 8.007, 6.821], [1.524, 4.4, 1.288], [11.969, 6.558, 3.379], [10.375, 3.557, 5.444], [8.441, 8.898, 9.022], [3.617, 5.254, 7.466], [8.613, 7.142, 4.837], [8.797, 12.003, 9.905], [10.809, 12.371, 10.156], [12.347, 6.678, 12.998], [9.731, 5.507, 8.454], [7.786, 0.411, 1.56], [5.887, 9.406, 5.613], [8.233, 1.085, 5.506], [8.918, 10.378, 12.967], [11.929, 9.909, 7.56], [11.669, 0.14, 6.238], [5.857, 10.526, 11.486], [3.848, 8.88, 8.218], [3.385, 1.17, 0.462], [10.513, 2.163, 8.566], [9.769, 0.363, 2.264], [1.377, 11.766, 5.752], [5.166, 7.894, 9.486], [9.519, 8.955, 4.659], [8.025, 0.952, 12.819], [2.831, 6.551, 6.059], [0.229, 10.135, 8.962], [4.939, 3.531, 5.088], [8.354, 3.223, 5.307], [3.761, 12.77, 3.311], [5.516, 3.971, 13.144], [6.816, 10.636, 0.029], [2.305, 5.297, 4.517], [0.481, 12.246, 11.893], [1.446, 2.099, 5.942], [8.639, 10.789, 8.255], [10.163, 8.422, 10.051]], "Sb": [[12.05, 10.431, 11.077], [12.312, 11.48, 4.816], [2.771, 12.38, 9.044], [10.555, 1.103, 13.163], [11.876, 6.696, 8.882], [9.663, 5.781, 3.037], [1.289, 2.35, 13.07], [9.904, 4.524, 11.402]], "Si": [[9.472, 9.197, 1.462], [0.557, 0.296, 6.686], [12.503, 7.683, 1.668], [1.161, 5.884, 13.046], [10.911, 4.002, 7.503]]}}, "notes_on_the_results": {"why_null": "Values of r2scan_gap_ev and hse06_gap_ev that aren't known to be sound are left out."}, "run_times": ["the first learned potential's quench at 0.5 K/ps in LAMMPS, 4 melts to a run, 4 runs (400 atoms): 4,806 to 5,926 s each on 4 vCPUs (AMD EPYC).", "the second learned potential's quench at 0.5 K/ps in LAMMPS, 16 melts to a run: 6,597 s on 16 vCPUs (AMD EPYC).", "the second learned potential's quench of small cells in LAMMPS, 6 cells to a run: 125 s on 8 vCPUs (Intel Xeon).", "r²SCAN-D3 relaxation of the atoms in the DFT code, 6 cells to a run: 277 s on 16 vCPUs (AMD EPYC).", "HSE06 single point, 6 cells to a run: 235 s on 16 vCPUs (Intel Xeon).", "r²SCAN-D3 single point, 6 cells to a run: 40 s on 16 vCPUs (Intel Xeon)."]}